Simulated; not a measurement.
{"material": "P4/nmm BaHfN₂(001) on I-42d CuPN₂(101)", "family": "junctions of semiconductors and insulators", "design": {"substrate": "CuPN2", "film": "BaHfN2", "fit": 1}, "method": "One abrupt interface between two stoichiometric slabs in vacuum, at 0 K, with the film strained to the substrate. Indices are on the axes of each space group's standard setting. Each crystal was relaxed beforehand in r²SCAN+rVV10 in VASP. The learned potential PET-MAD ranked its faces and endings, and with D3 chose the arrangement, and but for magnetic metals and some other magnets set the film's thinning and inner displacements and each slab's far face, which DFT holds as they are. r²SCAN+rVV10 in our DFT code (PAW, 480 eV, dipole correction) relaxed up to 6 Å on each side of the interface, and the same atoms of each slab alone, for up to three pairs of endings. The values are those of the pair with the highest work of separation less the cost of its two cuts, which is the potential's less what the bare slabs gain in DFT. Band edges are those of the unstrained bulk crystals in HSE06, plus any spin–orbit shift from r²SCAN in VASP, lined up by the atoms' potentials in each slab's middle, and followed to the interface along any field there.", "check_against_measurements": {"summary": "The valence offsets were compared with published measurements on 103 pairs, whatever face was measured, and the conduction offsets on 40, many of them derived from measured gaps. They were 0.91 and 0.93 eV off (root mean square). Half of the valence offsets were within 0.38 eV, but 19 missed by over 1 eV, and the worst by 3.9 eV. Sorted afterwards, those with a face that is said to be made neutral by a partly filled plane, or with a warning of a field, did no better than predicting no change, and those with a gap of over 6 eV were about 1.2 eV off. The work and the dipole are unchecked. About a fifth of the library was added after this comparison: most of its magnets, ordered alloys and semimetals, every crystal of over 24 atoms, and those with Pr, Nd or a noble gas.", "properties": {"valence offset": {"bar": "missed, with a mean error in a change of 0.92 eV, against a bar of 0.35 and 1.76 for predicting no change", "least_change_taken_as_resolved": "0.95 eV"}, "conduction offset": {"bar": "missed, with a mean error in a change of 0.70 eV, against a bar of 0.35 and 1.42 for predicting no change", "least_change_taken_as_resolved": "0.95 eV"}}}, "known_limit": "Our DFT code often warns that a k-mesh, which is shifted off Γ, lacks the crystal's symmetry. For 107 bulk crystals with that warning, the HSE06 gaps were within 0.1 eV of VASP's. Its effect on the slabs is untested.", "warnings": ["Nothing tests how far the two crystals would react in time, or whether this interface could be grown. Other faces, endings or oxygen contents can give very different values."], "caution": "Some of these results are doubtful; see the notes after them.", "substrate": {"formula": "CuPN2", "space_group": "I-42d", "lattice_lengths_A": [4.45, 4.45, 7.667], "face": "(101)", "cells_in_the_ending": 2, "outer_planes_before_relaxing": "Cu, N at 0.5 Å, Cu at 1.0 Å, P₂N₂ at 1.8 Å", "on_the_relaxed_bare_face": "each element's outermost atom lies at a depth of 0.0 Å for Cu, 0.2 Å for N and 1.5 Å for P", "hse06_gap_eV": 3.29, "r2scan_rvv10_gap_without_spin_orbit_coupling_eV": 2.12, "spin_orbit_coupling_included": true, "bare_ionisation_energy_eV": 6.27, "bare_electron_affinity_eV": 2.98}, "film": {"formula": "BaHfN2", "space_group": "P4/nmm", "lattice_lengths_A": [4.123, 4.123, 8.356], "face": "(001)", "cells_in_the_ending": 1, "outer_planes_before_relaxing": "BaN, Hf at 2.2 Å, N₂ at 2.9 Å", "on_the_relaxed_bare_face": "each element's outermost atom lies at a depth of 0.0 Å for Ba, 0.4 Å for N and 2.4 Å for Hf", "note": "The lattice lengths are the unstrained crystal's, and the bare levels the strained film's.", "hse06_gap_eV": 2.14, "r2scan_rvv10_gap_without_spin_orbit_coupling_eV": 1.6, "spin_orbit_coupling_included": true, "bare_ionisation_energy_eV": 1.98, "bare_electron_affinity_eV": -0.16}, "fit": "5 cells of BaHfN₂(001) on 4 of CuPN₂(101), with [2-10] along [10-1], in 78.9 Å² and 280 atoms; the film is strained by −3.5% and −3.8% in the plane and +4.9% along its normal", "values": {"valence_offset_eV": 0.78, "conduction_offset_eV": -0.37, "work_of_separation_J_per_m2": 1.72, "shortest_distance_across_A": 1.84, "interface_dipole_eV": -3.5, "alignment": "straddling (type I), with the lower conduction edge in BaHfN₂ and the higher valence edge in BaHfN₂"}, "standard_errors": {}, "definitions": {"valence_offset_eV": "The film's valence edge less the substrate's.", "conduction_offset_eV": "The film's conduction edge less the substrate's.", "work_of_separation_J_per_m2": "The energy to part the interface into two relaxed slabs, with the film still strained.", "shortest_distance_across_A": "The shortest distance between an atom of the substrate and one of the film.", "interface_dipole_eV": "How far joining raises the film's levels against the substrate's, from where a common vacuum level puts them."}, "search": ["the learned potential PET-MAD, with D3's dispersion, relaxed 32 placings, and has a work of separation of 2.01 J/m² for this one", "CuPN₂(101) is made neutral by a partly filled outer plane, and ends, before relaxing and in 2 cells of its face, in Cu, N at 0.5 Å, Cu at 1.0 Å, P₂N₂ at 1.8 Å", "BaHfN₂ ends, before relaxing and in one cell of its face, in BaN, Hf at 2.2 Å, N₂ at 2.9 Å"], "other_endings": [], "bonding": "shortest distance across 1.84 Å (N–Cu, the film's atom first); contacts within 1.17 times their covalent radii and 0.7 Å of both atoms' shortest: N–Cu 2.5 per nm² at 1.84–1.87 Å, Ba–N 5.1 per nm² at 2.55–3.24 Å, Ba–Cu 3.8 per nm² at 3.22–3.67 Å, Ba–P 2.5 per nm² at 3.26–3.28 Å", "structure": {"cell_A": [[0.0, 8.865, 0.0], [-8.9, 0.0, 0.0], [0.0, 0.0, 60.48]], "symbols": "Cu N Cu N N P P N N P P N N Cu Cu N N Cu Cu N N P P N N P P N N Cu Cu N N Cu Cu N N P P N N P P N N Cu Cu N N Cu Cu N N P P N N P P N N Cu Cu N N Cu Cu N N P P N N P P N N Cu N Cu Cu N Cu N N P P N N P P N N Cu Cu N N Cu Cu N N P P N N P P N N Cu Cu N N Cu Cu N N P P N N P P N N Cu Cu N N Cu Cu N N P P N N P P N N Cu Cu N N Cu Cu N N P P N N P P N N Cu N Cu Ba N Hf N N Hf N Ba Ba N Hf N N Hf N Ba Ba N Hf N N Hf N Ba Ba N Hf N N Hf N Ba Ba N Hf N N Hf N Ba Ba N Hf N N Hf N Ba Ba N Hf N N Hf N Ba Ba N Hf N N Hf N Ba Ba N Hf N N Hf N Ba Ba N Hf N N Hf N Ba Ba N Hf N N Hf N Ba Ba N Hf N N Hf N Ba Ba N Hf N N Hf N Ba Ba N Hf N N Hf N Ba Ba N Hf N N Hf N Ba", "substrate_atoms": 160, "positions_from_the_learned_potential_A": [[-4.44, 6.99, 7.57], [-2.9, 8.02, 7.69], [-4.23, 0.45, 8.39], [-1.14, 6.46, 9.02], [-3.33, 2.1, 9.0], [-2.24, 7.7, 9.09], [-4.48, 3.33, 9.0], [-3.7, 4.66, 9.68], [-1.44, 0.25, 9.63], [-4.44, 6.03, 10.1], [-2.21, 1.66, 10.07], [-3.32, 7.24, 10.34], [-1.09, 2.83, 10.34], [-4.44, 8.81, 11.03], [-2.22, 4.38, 10.98], [-0.77, 5.77, 11.57], [-2.98, 1.33, 11.55], [-2.23, 7.14, 12.03], [-4.47, 2.68, 12.01], [-1.11, 8.71, 12.83], [-3.34, 4.27, 12.82], [-2.23, 1.05, 12.96], [-4.45, 5.48, 12.97], [-3.71, 6.87, 13.47], [-1.49, 2.43, 13.47], [-4.45, 8.25, 13.95], [-2.22, 3.82, 13.95], [-3.34, 0.59, 14.1], [-1.11, 5.02, 14.1], [-4.45, 2.16, 14.91], [-2.22, 6.6, 14.91], [-0.74, 7.98, 15.39], [-2.96, 3.55, 15.39], [-2.22, 0.51, 15.87], [-4.45, 4.94, 15.87], [-1.11, 2.08, 16.68], [-3.34, 6.51, 16.68], [-2.22, 3.28, 16.83], [-4.45, 7.71, 16.83], [-3.71, 0.24, 17.31], [-1.49, 4.67, 17.31], [-4.45, 1.62, 17.8], [-2.22, 6.06, 17.8], [-3.34, 2.82, 17.95], [-1.11, 7.25, 17.95], [-4.45, 4.4, 18.76], [-2.22, 8.83, 18.76], [-0.74, 1.35, 19.24], [-2.96, 5.78, 19.24], [-2.22, 2.74, 19.72], [-4.45, 7.17, 19.72], [-1.11, 4.32, 20.53], [-3.34, 8.75, 20.53], [-2.22, 5.51, 20.68], [-4.45, 1.08, 20.68], [-3.71, 2.47, 21.16], [-1.49, 6.9, 21.16], [-4.45, 3.86, 21.65], [-2.23, 8.29, 21.66], [-3.34, 5.06, 21.8], [-1.11, 0.62, 21.81], [-4.41, 6.65, 22.55], [-2.22, 2.19, 22.59], [-0.77, 3.57, 23.07], [-2.98, 8.02, 23.08], [-2.22, 4.97, 23.59], [-4.46, 0.52, 23.69], [-1.1, 6.54, 24.27], [-3.29, 2.09, 24.28], [-2.22, 7.74, 24.56], [-4.42, 3.24, 24.53], [-3.69, 4.67, 24.99], [-1.47, 0.23, 25.02], [-4.5, 6.09, 25.43], [-2.24, 1.61, 25.58], [-3.37, 7.28, 25.63], [-1.07, 2.82, 25.66], [-2.11, 4.54, 26.22], [-0.74, 5.72, 26.82], [-3.82, 7.9, 27.42], [-8.89, 6.99, 7.57], [-7.35, 8.02, 7.69], [-8.68, 0.45, 8.39], [-5.59, 6.46, 9.02], [-7.78, 2.1, 9.0], [-6.69, 7.7, 9.09], [-0.03, 3.33, 9.0], [-8.15, 4.66, 9.68], [-5.89, 0.25, 9.63], [-8.89, 6.03, 10.1], [-6.66, 1.66, 10.07], [-7.77, 7.24, 10.34], [-5.54, 2.83, 10.34], [-8.89, 8.81, 11.03], [-6.67, 4.38, 10.98], [-5.22, 5.77, 11.57], [-7.43, 1.33, 11.55], [-6.68, 7.14, 12.03], [-0.02, 2.68, 12.01], [-5.56, 8.71, 12.83], [-7.79, 4.27, 12.82], [-6.68, 1.05, 12.96], [-0.0, 5.48, 12.97], [-8.16, 6.87, 13.47], [-5.94, 2.43, 13.47], [-8.9, 8.25, 13.95], [-6.68, 3.82, 13.95], [-7.79, 0.59, 14.1], [-5.56, 5.02, 14.1], [-8.9, 2.16, 14.91], [-6.68, 6.6, 14.91], [-5.19, 7.98, 15.39], [-7.41, 3.55, 15.39], [-6.68, 0.51, 15.87], [-8.9, 4.94, 15.87], [-5.56, 2.08, 16.68], [-7.79, 6.51, 16.68], [-6.68, 3.28, 16.83], [-8.9, 7.71, 16.83], [-8.16, 0.24, 17.31], [-5.94, 4.67, 17.31], [-8.9, 1.62, 17.8], [-6.68, 6.06, 17.8], [-7.79, 2.82, 17.95], [-5.56, 7.25, 17.95], [-8.9, 4.4, 18.76], [-6.68, 8.83, 18.76], [-5.19, 1.35, 19.24], [-7.41, 5.78, 19.24], [-6.68, 2.74, 19.72], [-8.9, 7.17, 19.72], [-5.56, 4.32, 20.53], [-7.79, 8.75, 20.53], [-6.68, 5.51, 20.68], [-8.9, 1.08, 20.68], [-8.16, 2.47, 21.16], [-5.94, 6.9, 21.16], [-0.01, 3.85, 21.66], [-6.68, 8.29, 21.66], [-7.79, 5.06, 21.8], [-5.56, 0.62, 21.81], [-8.9, 6.64, 22.59], [-6.67, 2.2, 22.6], [-5.2, 3.58, 23.08], [-7.45, 8.01, 23.07], [-6.66, 4.95, 23.56], [-0.01, 0.5, 23.67], [-5.54, 6.55, 24.2], [-7.77, 2.06, 24.27], [-6.68, 7.73, 24.54], [-8.89, 3.24, 24.53], [-8.11, 4.64, 24.94], [-5.94, 0.22, 25.01], [-0.02, 6.05, 25.48], [-6.72, 1.61, 25.58], [-7.77, 7.22, 25.63], [-5.52, 2.78, 25.63], [-6.47, 4.44, 26.11], [-5.31, 5.87, 26.77], [-7.07, 6.52, 27.46], [-7.46, 6.37, 52.91], [-8.36, 3.7, 52.41], [-8.35, 3.71, 50.42], [-0.34, 5.49, 49.61], [-6.57, 4.6, 49.62], [-7.46, 6.37, 48.85], [-7.46, 6.38, 46.85], [-8.35, 3.72, 46.54], [-7.46, 6.38, 43.95], [-8.35, 3.72, 43.64], [-8.35, 3.72, 41.64], [-0.34, 5.49, 40.85], [-6.57, 4.6, 40.87], [-7.46, 6.38, 40.08], [-7.46, 6.38, 38.08], [-8.35, 3.72, 37.77], [-7.46, 6.38, 35.18], [-8.35, 3.72, 34.87], [-8.33, 3.72, 32.88], [-0.33, 5.5, 32.14], [-6.56, 4.61, 32.1], [-7.46, 6.38, 31.25], [-7.43, 6.41, 29.29], [-8.57, 3.67, 28.4], [-3.9, 8.14, 52.91], [-4.8, 5.48, 52.41], [-4.79, 5.48, 50.42], [-5.68, 7.26, 49.61], [-3.01, 6.37, 49.62], [-3.9, 8.15, 48.85], [-3.9, 8.15, 46.85], [-4.79, 5.49, 46.54], [-3.9, 8.15, 43.95], [-4.79, 5.49, 43.64], [-4.79, 5.49, 41.64], [-5.68, 7.26, 40.85], [-3.01, 6.38, 40.87], [-3.9, 8.15, 40.08], [-3.9, 8.15, 38.08], [-4.79, 5.49, 37.77], [-3.9, 8.15, 35.18], [-4.79, 5.49, 34.87], [-4.79, 5.49, 32.86], [-5.68, 7.25, 32.06], [-3.02, 6.38, 32.05], [-3.92, 8.17, 31.22], [-3.93, 8.2, 29.23], [-4.72, 5.29, 29.14], [-5.68, 2.83, 52.91], [-6.58, 0.16, 52.41], [-6.57, 0.17, 50.42], [-7.46, 1.94, 49.61], [-4.79, 1.05, 49.62], [-5.68, 2.83, 48.85], [-5.68, 2.83, 46.85], [-6.57, 0.17, 46.54], [-5.68, 2.83, 43.95], [-6.57, 0.17, 43.64], [-6.57, 0.17, 41.64], [-7.46, 1.94, 40.85], [-4.79, 1.06, 40.87], [-5.68, 2.83, 40.08], [-5.68, 2.83, 38.08], [-6.57, 0.17, 37.77], [-5.68, 2.83, 35.18], [-6.57, 0.17, 34.87], [-6.58, 0.15, 32.87], [-7.46, 1.93, 32.18], [-4.79, 1.03, 32.16], [-5.7, 2.79, 31.35], [-5.66, 2.73, 29.41], [-6.64, 0.43, 28.6], [-2.12, 4.6, 52.91], [-3.02, 1.93, 52.41], [-3.01, 1.94, 50.42], [-3.9, 3.71, 49.61], [-1.23, 2.83, 49.62], [-2.12, 4.6, 48.85], [-2.12, 4.6, 46.85], [-3.01, 1.95, 46.54], [-2.12, 4.6, 43.95], [-3.01, 1.94, 43.64], [-3.01, 1.94, 41.64], [-3.9, 3.72, 40.85], [-1.23, 2.83, 40.87], [-2.12, 4.6, 40.08], [-2.12, 4.6, 38.08], [-3.01, 1.95, 37.77], [-2.12, 4.6, 35.18], [-3.01, 1.94, 34.87], [-3.01, 1.93, 32.87], [-3.89, 3.71, 32.13], [-1.21, 2.82, 32.21], [-2.08, 4.57, 31.34], [-2.1, 4.47, 29.4], [-3.03, 2.0, 28.65], [-0.34, 1.05, 52.91], [-1.24, 7.25, 52.41], [-1.23, 7.26, 50.42], [-2.12, 0.17, 49.61], [-8.35, 8.14, 49.62], [-0.34, 1.05, 48.85], [-0.34, 1.06, 46.85], [-1.23, 7.26, 46.54], [-0.34, 1.06, 43.95], [-1.23, 7.26, 43.64], [-1.23, 7.26, 41.64], [-2.12, 0.17, 40.85], [-8.35, 8.15, 40.87], [-0.34, 1.06, 40.08], [-0.34, 1.06, 38.08], [-1.23, 7.26, 37.77], [-0.34, 1.06, 35.18], [-1.23, 7.26, 34.87], [-1.24, 7.27, 32.85], [-2.13, 0.17, 32.06], [-8.36, 8.14, 32.1], [-0.34, 1.08, 31.3], [-0.34, 1.11, 29.35], [-1.15, 7.3, 28.74]], "relaxed_positions_A": [[-4.44, 6.99, 7.57], [-2.9, 8.02, 7.69], [-4.23, 0.45, 8.39], [-1.14, 6.46, 9.02], [-3.33, 2.1, 9.0], [-2.24, 7.7, 9.09], [-4.48, 3.33, 9.0], [-3.7, 4.66, 9.68], [-1.44, 0.25, 9.63], [-4.44, 6.03, 10.1], [-2.21, 1.66, 10.07], [-3.32, 7.24, 10.34], [-1.09, 2.83, 10.34], [-4.44, 8.81, 11.03], [-2.22, 4.38, 10.98], [-0.77, 5.77, 11.57], [-2.98, 1.33, 11.55], [-2.23, 7.14, 12.03], [-4.47, 2.68, 12.01], [-1.11, 8.71, 12.83], [-3.34, 4.27, 12.82], [-2.23, 1.05, 12.96], [-4.45, 5.48, 12.97], [-3.71, 6.87, 13.47], [-1.49, 2.43, 13.47], [-4.45, 8.25, 13.95], [-2.22, 3.82, 13.95], [-3.34, 0.59, 14.1], [-1.11, 5.02, 14.1], [-4.45, 2.16, 14.91], [-2.22, 6.6, 14.91], [-0.74, 7.98, 15.39], [-2.96, 3.55, 15.39], [-2.22, 0.51, 15.87], [-4.45, 4.94, 15.87], [-1.11, 2.08, 16.68], [-3.34, 6.51, 16.68], [-2.22, 3.28, 16.83], [-4.45, 7.71, 16.83], [-3.71, 0.24, 17.31], [-1.49, 4.67, 17.31], [-4.45, 1.62, 17.8], [-2.22, 6.06, 17.8], [-3.34, 2.82, 17.95], [-1.11, 7.25, 17.95], [-4.45, 4.4, 18.76], [-2.22, 8.83, 18.76], [-0.74, 1.35, 19.24], [-2.96, 5.78, 19.24], [-2.22, 2.74, 19.72], [-4.45, 7.17, 19.72], [-1.11, 4.32, 20.53], [-3.34, 8.75, 20.53], [-2.22, 5.51, 20.68], [-4.45, 1.08, 20.68], [-3.71, 2.47, 21.16], [-1.49, 6.9, 21.16], [-4.45, 3.86, 21.66], [-2.23, 8.29, 21.67], [-3.33, 5.05, 21.81], [-1.11, 0.62, 21.81], [-4.42, 6.64, 22.57], [-2.22, 2.18, 22.63], [-0.76, 3.57, 23.09], [-2.98, 8.02, 23.1], [-2.24, 4.99, 23.61], [-4.47, 0.57, 23.66], [-1.1, 6.56, 24.29], [-3.29, 2.1, 24.32], [-2.22, 7.76, 24.58], [-4.44, 3.26, 24.55], [-3.7, 4.68, 25.04], [-1.47, 0.25, 25.03], [-4.51, 6.1, 25.46], [-2.24, 1.61, 25.63], [-3.37, 7.28, 25.65], [-1.08, 2.84, 25.69], [-2.13, 4.57, 26.32], [-0.73, 5.78, 26.87], [-3.79, 7.92, 27.44], [-8.89, 6.99, 7.57], [-7.35, 8.02, 7.69], [-8.68, 0.45, 8.39], [-5.59, 6.46, 9.02], [-7.78, 2.1, 9.0], [-6.69, 7.7, 9.09], [-0.03, 3.33, 9.0], [-8.15, 4.66, 9.68], [-5.89, 0.25, 9.63], [-8.89, 6.03, 10.1], [-6.66, 1.66, 10.07], [-7.77, 7.24, 10.34], [-5.54, 2.83, 10.34], [-8.89, 8.81, 11.03], [-6.67, 4.38, 10.98], [-5.22, 5.77, 11.57], [-7.43, 1.33, 11.55], [-6.68, 7.14, 12.03], [-0.02, 2.68, 12.01], [-5.56, 8.71, 12.83], [-7.79, 4.27, 12.82], [-6.68, 1.05, 12.96], [-0.0, 5.48, 12.97], [-8.16, 6.87, 13.47], [-5.94, 2.43, 13.47], [-8.9, 8.25, 13.95], [-6.68, 3.82, 13.95], [-7.79, 0.59, 14.1], [-5.56, 5.02, 14.1], [-8.9, 2.16, 14.91], [-6.68, 6.6, 14.91], [-5.19, 7.98, 15.39], [-7.41, 3.55, 15.39], [-6.68, 0.51, 15.87], [-8.9, 4.94, 15.87], [-5.56, 2.08, 16.68], [-7.79, 6.51, 16.68], [-6.68, 3.28, 16.83], [-8.9, 7.71, 16.83], [-8.16, 0.24, 17.31], [-5.94, 4.67, 17.31], [-8.9, 1.62, 17.8], [-6.68, 6.06, 17.8], [-7.79, 2.82, 17.95], [-5.56, 7.25, 17.95], [-8.9, 4.4, 18.76], [-6.68, 8.83, 18.76], [-5.19, 1.35, 19.24], [-7.41, 5.78, 19.24], [-6.68, 2.74, 19.72], [-8.9, 7.17, 19.72], [-5.56, 4.32, 20.53], [-7.79, 8.75, 20.53], [-6.68, 5.51, 20.68], [-8.9, 1.08, 20.68], [-8.16, 2.47, 21.16], [-5.94, 6.9, 21.16], [-0.01, 3.85, 21.66], [-6.69, 8.29, 21.66], [-7.79, 5.06, 21.8], [-5.56, 0.62, 21.82], [-8.91, 6.62, 22.61], [-6.67, 2.2, 22.63], [-5.19, 3.58, 23.09], [-7.45, 8.01, 23.09], [-6.68, 4.97, 23.55], [-0.03, 0.55, 23.66], [-5.54, 6.56, 24.23], [-7.77, 2.08, 24.31], [-6.67, 7.74, 24.54], [-8.9, 3.26, 24.55], [-8.13, 4.66, 24.97], [-5.93, 0.24, 25.01], [-0.03, 6.08, 25.5], [-6.71, 1.6, 25.6], [-7.75, 7.23, 25.65], [-5.52, 2.78, 25.66], [-6.5, 4.43, 26.13], [-5.34, 5.87, 26.8], [-7.08, 6.53, 27.44], [-7.45, 6.38, 52.93], [-8.35, 3.71, 52.43], [-8.34, 3.72, 50.44], [-0.33, 5.49, 49.64], [-6.56, 4.6, 49.65], [-7.45, 6.38, 48.88], [-7.45, 6.38, 46.88], [-8.34, 3.72, 46.57], [-7.45, 6.38, 43.98], [-8.34, 3.72, 43.67], [-8.34, 3.72, 41.67], [-0.33, 5.5, 40.88], [-6.56, 4.61, 40.89], [-7.45, 6.38, 40.11], [-7.45, 6.38, 38.11], [-8.34, 3.72, 37.8], [-7.45, 6.38, 35.21], [-8.34, 3.72, 34.9], [-8.33, 3.74, 32.91], [-0.32, 5.51, 32.12], [-6.56, 4.64, 32.13], [-7.44, 6.39, 31.3], [-7.39, 6.44, 29.28], [-8.56, 3.66, 28.49], [-3.89, 8.15, 52.93], [-4.79, 5.48, 52.43], [-4.78, 5.49, 50.44], [-5.67, 7.26, 49.64], [-3.0, 6.38, 49.65], [-3.89, 8.15, 48.88], [-3.89, 8.16, 46.88], [-4.78, 5.5, 46.57], [-3.89, 8.16, 43.98], [-4.78, 5.5, 43.67], [-4.78, 5.5, 41.67], [-5.67, 7.27, 40.88], [-3.0, 6.38, 40.89], [-3.89, 8.15, 40.11], [-3.89, 8.16, 38.11], [-4.78, 5.5, 37.8], [-3.89, 8.16, 35.21], [-4.78, 5.5, 34.9], [-4.77, 5.5, 32.89], [-5.67, 7.26, 32.07], [-3.01, 6.4, 32.06], [-3.91, 8.18, 31.27], [-3.91, 8.22, 29.25], [-4.73, 5.33, 29.21], [-5.67, 2.83, 52.93], [-6.57, 0.16, 52.43], [-6.56, 0.17, 50.44], [-7.45, 1.94, 49.64], [-4.78, 1.06, 49.65], [-5.67, 2.83, 48.88], [-5.67, 2.84, 46.88], [-6.56, 0.18, 46.57], [-5.67, 2.84, 43.98], [-6.56, 0.18, 43.67], [-6.56, 0.18, 41.67], [-7.45, 1.95, 40.88], [-4.78, 1.06, 40.89], [-5.67, 2.84, 40.11], [-5.67, 2.84, 38.11], [-6.56, 0.18, 37.8], [-5.67, 2.84, 35.21], [-6.56, 0.18, 34.9], [-6.57, 0.16, 32.9], [-7.46, 1.94, 32.22], [-4.78, 1.03, 32.17], [-5.7, 2.81, 31.4], [-5.69, 2.78, 29.44], [-6.66, 0.46, 28.67], [-2.11, 4.6, 52.93], [-3.01, 1.94, 52.43], [-3.0, 1.94, 50.44], [-3.89, 3.72, 49.64], [-1.22, 2.83, 49.65], [-2.11, 4.61, 48.88], [-2.11, 4.61, 46.88], [-3.0, 1.95, 46.57], [-2.11, 4.61, 43.98], [-3.0, 1.95, 43.67], [-3.0, 1.95, 41.67], [-3.89, 3.72, 40.88], [-1.22, 2.84, 40.89], [-2.11, 4.61, 40.11], [-2.11, 4.61, 38.11], [-3.0, 1.95, 37.8], [-2.11, 4.61, 35.21], [-3.0, 1.95, 34.9], [-3.01, 1.94, 32.91], [-3.89, 3.72, 32.15], [-1.22, 2.84, 32.23], [-2.08, 4.58, 31.37], [-2.09, 4.49, 29.41], [-3.04, 2.0, 28.76], [-0.33, 1.06, 52.93], [-1.23, 7.26, 52.43], [-1.22, 7.26, 50.44], [-2.11, 0.17, 49.64], [-8.34, 8.15, 49.65], [-0.33, 1.06, 48.88], [-0.33, 1.06, 46.88], [-1.22, 7.27, 46.57], [-0.33, 1.06, 43.98], [-1.22, 7.27, 43.67], [-1.22, 7.27, 41.67], [-2.11, 0.18, 40.88], [-8.34, 8.15, 40.89], [-0.33, 1.06, 40.11], [-0.33, 1.06, 38.11], [-1.22, 7.27, 37.8], [-0.33, 1.06, 35.21], [-1.22, 7.27, 34.9], [-1.23, 7.27, 32.88], [-2.13, 0.17, 32.09], [-8.35, 8.14, 32.12], [-0.33, 1.09, 31.36], [-0.33, 1.12, 29.39], [-1.16, 7.28, 28.9]], "largest_force_eV_per_A": 0.045}, "notes_on_the_results": {"warnings": ["Alone, the slab of CuPN₂ has states deep in its gap, as a face that isn't fully reconstructed does. Its bare levels, the dipole and the work may therefore be far from a real surface's, and so may the line-up where the crystals hardly bond.", "Alone, the slab of BaHfN₂ has states deep in its gap, as a face that isn't fully reconstructed does. Its bare levels, the dipole and the work may therefore be far from a real surface's, and so may the line-up where the crystals hardly bond.", "The joined cell has next to no gap in r²SCAN, so the offsets depend on how the states there are filled.", "The joined cell has rearranged, moving an atom of Cu in CuPN₂ by 1.7 Å, and another search could end elsewhere."]}, "run_times": ["structure search with the learned potential PET-MAD and D3 (280 atoms): 916 s on 16 vCPUs (AMD EPYC).", "r²SCAN+rVV10 potentials and edges of a bulk crystal in our DFT code, 2 runs (8 atoms): 6 s each on 16 vCPUs (AMD EPYC).", "HSE06 band edges of a bulk crystal in our DFT code, 2 runs (8 atoms): 8 s each on 16 vCPUs (AMD EPYC, Intel Xeon).", "r²SCAN+rVV10 relaxation of a slab in our DFT code, 3 runs (120 to 280 atoms): 158 to 1,251 s each on 16 vCPUs (AMD EPYC).", "r²SCAN+rVV10 single point of a slab in our DFT code (280 atoms): 765 s on 60 vCPUs (Intel Xeon).", "r²SCAN+rVV10 single point of a slab in our DFT code (160 atoms): 162 s on 16 vCPUs (AMD EPYC).", "r²SCAN+rVV10 single point of a slab in our DFT code (120 atoms): 676 s on 16 vCPUs (AMD EPYC)."]}